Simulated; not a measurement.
{"formula": "Sc5Sn2Sb2", "space_group": "Cmce", "property": "orbital make-up of the electronic states", "method": {"name": "r²SCAN, with Löwdin's projections of the states", "program": "our DFT code", "known_error": "In our tests on 61 crystals, our DFT code and VASP agreed within 0.05 eV on a centre and 1 point on a share nine times in ten, but another choice of orbitals often changes a share by 10 to 60% of itself, and typically moves a centre by 0.1 eV, or by 0.3 for an early metal's d and 0.7 for a metal's p."}, "notes": ["Our DFT code projects the states on free atoms' orbitals, made orthogonal by Löwdin's method, and our own script averages over energy, so counts and shares are approximate.", "A shell's centre is the mean energy of the middle 80% of its filled states, over all its element's atoms, and its marks are the means around their 10% and 90% points. Its count includes its share of the bonds, so a formally empty shell has one too.", "Energies are from the Fermi level, and states are counted down to −17 eV. A shell may have gaps between its marks, so its centre is a mean and needn't be a level. Weight in a distant band can pull a mark far out, and the centre too.", "Densities of states are of both spins, and are converged to about 5%, except beside narrow peaks and in dips. Those at the Fermi level are averaged over about 0.1 eV, so beside a steep edge they take in its tail.", "The rest of the states lies in shells that aren't named, such as most elements' outer s, or in no orbital, as between the atoms. Most metals' empty p shells aren't projected on, so their neighbours' counts and shares take in part of that weight.", "The d shell of Sc is wide enough to take in part of the neighbours' states, so its weight in the filled states and at the Fermi level can be too high.", "These states are calculated without spin–orbit coupling, which would split Sb 5p and Sn 5p."], "caution": "The crystal's structure or ground state is in some doubt; see the notes after the results.", "values": {"filled_shells": {"Sc 3d": {"electrons_per_atom": 1.9, "centre_eV": -1.92, "lower_mark_eV": -5.6, "upper_mark_eV": -0.2}, "Sn 5s": {"electrons_per_atom": 1.4, "centre_eV": -7.9, "lower_mark_eV": -9.0, "upper_mark_eV": -5.3}, "Sn 5p": {"electrons_per_atom": 3.3, "centre_eV": -2.59, "lower_mark_eV": -5.0, "upper_mark_eV": -1.1}, "Sb 5s": {"electrons_per_atom": 1.6, "centre_eV": -9.82, "lower_mark_eV": -10.4, "upper_mark_eV": -8.0}, "Sb 5p": {"electrons_per_atom": 4.0, "centre_eV": -3.0, "lower_mark_eV": -4.5, "upper_mark_eV": -1.5}}, "states_at_the_fermi_level_per_eV_per_atom": 0.57, "mean_states_per_eV_per_atom_in_ranges_from_the_fermi_level": {"−1.5 to 0 eV": 0.45, "−0.3 to 0 eV": 0.55, "0 to 0.3 eV": 0.81, "0 to 1.5 eV": 0.89}, "shares_at_the_fermi_level_percent": {"Sc 3d": 87, "Sn 5p": 3, "Sb 5p": 1, "the rest": 7}, "states_at_the_fermi_level_per_eV_per_atom_of_its_element": {"Sc 3d": 0.9, "Sn 5s": 0.007, "Sn 5p": 0.09, "Sb 5s": 0.004, "Sb 5p": 0.038}}, "structure": {"cell": {"a": 14.51, "b": 7.705, "c": 7.713}, "sites": [["Sc", "4a", 0, 0, 0], ["Sc", "16g", 0.1352, 0.1632, 0.337], ["Sn", "8f", 0, 0.1394, 0.6384], ["Sb", "8d", 0.2029, 0, 0]], "relaxed_in": "r²SCAN", "starting_structure": "a guess, made by putting other elements into another crystal's structure, and relaxing or resizing it with learned potentials"}, "ground_state": {"method": "r²SCAN", "program": "our DFT code", "energy_above_hull_meV_per_atom": 0, "magnetic_order": "ferromagnetic"}, "notes_on_the_results": {"notes": ["Within 1.5 eV of the Fermi level the density of states, per eV and atom and averaged over about 0.1 eV, is highest (1.25) at the upper end of that range. Within 1.5 eV of the Fermi level it is lowest (0.14) at −0.85 eV.", "The remaining notes are on the crystal's structure and ground state.", "DFT often gives a metal weak moments that the real one lacks, so this one's may not be real."]}, "run_times": {"this_property": ["Our DFT code, r²SCAN single point with density of states (18 atoms, 5×5×5 k-mesh, 900-point k-mesh for the density of states, spin-polarised): 2.5 min on 16 vCPUs (AMD EPYC)."]}}